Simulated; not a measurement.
{"series": "Adsorption of the compounds MMe3 on Si(100)-(2×1), with one NH₂ and one H on each dimer, and every NH₂ on the same side of the row", "what_changes": "the central atom M", "about": "These values are gathered from the members' own records, and the series may have further members that aren't given here. A pair of members is compared in the methods that have both. The methods disagree on it if two put it in opposite orders, each by more than any stated margin, and it's otherwise too close to tell if one is within that margin. Signs are counted likewise. A percentage is null where the mean size is within the margin. Agreement between methods doesn't show that they're right.", "quantities": [{"quantity": "adsorption energy, in eV", "methods_and_checks": ["Plane-wave PAW DFT, with one adsorbate in a periodic slab's cell. A learned potential proposed the poses, r²SCAN+rVV10 relaxed the best, and the other functionals took its lowest structure, which they relaxed again on metals and left as it was elsewhere, so another form may be lower in them. Each value is for the lowest structure found in which the adsorbate stays whole, counted from the clean slab and the free adsorbate, and is negative for binding. A member that reacted in every start, or in effect in its lowest structure, is missing. Reactions weren't searched for and no barrier was calculated, so a member with no remark on a lower product may be only metastable too. Members can also differ in their cell, as each one's coverage shows, and unlike surfaces in their slab's thickness and in how fully they're ended."], "members": [{"member": "AlMe3", "note": "0.8 per nm²; Al bonded to the surface's N at 2.04 Å; counted from the monomer, though its vapour can be largely dimers; its class is unchecked against measurements", "r²SCAN+rVV10": -1.36, "rev-vdW-DF2": -1.22, "RPBE-D3": -1.19, "HSE06-D3": -1.42, "ωB97M-V": -1.38}, {"member": "GaMe3", "note": "0.8 per nm²; Ga bonded to the surface's N at 2.15 Å; its class is unchecked against measurements", "r²SCAN+rVV10": -1.0, "rev-vdW-DF2": -0.86, "RPBE-D3": -0.84, "HSE06-D3": -1.04, "ωB97M-V": -1.01}, {"member": "InMe3", "note": "0.8 per nm²; In bonded to the surface's N at 2.39 Å; its class is unchecked against measurements", "r²SCAN+rVV10": -0.96, "rev-vdW-DF2": -0.82, "RPBE-D3": -0.78, "HSE06-D3": -1.0, "ωB97M-V": -0.97}], "agreement": {"margin": 0.05, "all methods": {"on_each_member's_sign": {"agree": 3, "disagree": 0}, "on_each_pair's_order": {"agree": 2, "disagree": 0, "too_close_to_tell": 1}}, "rev-vdW-DF2 against r²SCAN+rVV10": {"on_each_member's_sign": {"agree": 3, "disagree": 0}, "on_each_pair's_order": {"agree": 2, "disagree": 0, "too_close_to_tell": 1}, "mean_difference": 0.14, "mean_absolute_difference_as_percent_of_the_mean_size": 12.7, "mean_absolute_difference_in_changes_between_members_as_percent_of_their_mean_size": 0.0}, "RPBE-D3 against r²SCAN+rVV10": {"on_each_member's_sign": {"agree": 3, "disagree": 0}, "on_each_pair's_order": {"agree": 2, "disagree": 0, "too_close_to_tell": 1}, "mean_difference": 0.17, "mean_absolute_difference_as_percent_of_the_mean_size": 15.4, "mean_absolute_difference_in_changes_between_members_as_percent_of_their_mean_size": 5.0}, "HSE06-D3 against r²SCAN+rVV10": {"on_each_member's_sign": {"agree": 3, "disagree": 0}, "on_each_pair's_order": {"agree": 2, "disagree": 0, "too_close_to_tell": 1}, "mean_difference": -0.0467, "mean_absolute_difference_as_percent_of_the_mean_size": 4.2, "mean_absolute_difference_in_changes_between_members_as_percent_of_their_mean_size": 5.0}, "ωB97M-V against r²SCAN+rVV10": {"on_each_member's_sign": {"agree": 3, "disagree": 0}, "on_each_pair's_order": {"agree": 2, "disagree": 0, "too_close_to_tell": 1}, "mean_difference": -0.0133, "mean_absolute_difference_as_percent_of_the_mean_size": 1.2, "mean_absolute_difference_in_changes_between_members_as_percent_of_their_mean_size": 2.5}}}]}